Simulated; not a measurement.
{"series": "Adsorption of Hf(NEt2)4 on Si(100)", "what_changes": "how the surface is ended", "about": "These values are gathered from the members' own records, and the series may have further members that aren't given here. A pair of members is compared in the methods that have both. The methods disagree on it if two put it in opposite orders, each by more than any stated margin, and it's otherwise too close to tell if one is within that margin. Signs are counted likewise. A percentage is null where the mean size is within the margin. Agreement between methods doesn't show that they're right.", "quantities": [{"quantity": "adsorption energy, in eV", "methods_and_checks": ["Plane-wave PAW DFT, with one adsorbate in a periodic slab's cell. A learned potential proposed the poses, r²SCAN+rVV10 relaxed the best, and the other functionals took its lowest structure, which they relaxed again on metals and left as it was elsewhere, so another form may be lower in them. Each value is for the lowest structure found in which the adsorbate stays whole, counted from the clean slab and the free adsorbate, and is negative for binding. A member that reacted in every start, or in effect in its lowest structure, is missing. Reactions weren't searched for and no barrier was calculated, so a member with no remark on a lower product may be only metastable too. Members can also differ in their cell, as each one's coverage shows, and unlike surfaces in their slab's thickness and in how fully they're ended."], "members": [{"member": "Si(100)-(2×1), with one Cl on each dimer atom", "note": "0.4 per nm²; no bond to the surface; its class is unchecked against measurements; its own record has a doubt", "r²SCAN+rVV10": -0.72, "rev-vdW-DF2": -0.65, "RPBE-D3": -0.63, "HSE06-D3": -0.78}, {"member": "Si(100)-(2×1), with one H on each dimer atom", "note": "0.4 per nm²; no bond to the surface; its class is unchecked against measurements", "r²SCAN+rVV10": -0.77, "rev-vdW-DF2": -0.77, "RPBE-D3": -0.76, "HSE06-D3": -0.98, "ωB97M-V": -0.98}, {"member": "Si(100)-(2×1), with one OH and one H on each dimer, and every OH on the same side of the row", "note": "0.4 per nm²; hydrogen-bonded; counted from a metastable form of the clean slab; the search also met a lower product of a reaction, at -2.05 eV in r²SCAN+rVV10; its class is unchecked against measurements", "r²SCAN+rVV10": -1.06, "rev-vdW-DF2": -0.96, "RPBE-D3": -0.93, "HSE06-D3": -1.07, "ωB97M-V": -1.11}], "agreement": {"margin": 0.05, "all methods": {"on_each_member's_sign": {"agree": 3, "disagree": 0}, "on_each_pair's_order": {"agree": 2, "disagree": 0, "too_close_to_tell": 1}}, "rev-vdW-DF2 against r²SCAN+rVV10": {"on_each_member's_sign": {"agree": 3, "disagree": 0}, "on_each_pair's_order": {"agree": 2, "disagree": 0, "too_close_to_tell": 1}, "mean_difference": 0.0567, "mean_absolute_difference_as_percent_of_the_mean_size": 6.7, "mean_absolute_difference_in_changes_between_members_as_percent_of_their_mean_size": 29.4}, "RPBE-D3 against r²SCAN+rVV10": {"on_each_member's_sign": {"agree": 3, "disagree": 0}, "on_each_pair's_order": {"agree": 2, "disagree": 0, "too_close_to_tell": 1}, "mean_difference": 0.0767, "mean_absolute_difference_as_percent_of_the_mean_size": 9.0, "mean_absolute_difference_in_changes_between_members_as_percent_of_their_mean_size": 35.3}, "HSE06-D3 against r²SCAN+rVV10": {"on_each_member's_sign": {"agree": 3, "disagree": 0}, "on_each_pair's_order": {"agree": 2, "disagree": 0, "too_close_to_tell": 1}, "mean_difference": -0.0933, "mean_absolute_difference_as_percent_of_the_mean_size": 11.0, "mean_absolute_difference_in_changes_between_members_as_percent_of_their_mean_size": 58.8}, "ωB97M-V against r²SCAN+rVV10": {"on_each_member's_sign": {"agree": 2, "disagree": 0}, "on_each_pair's_order": {"agree": 1, "disagree": 0}, "mean_difference": -0.13, "mean_absolute_difference_as_percent_of_the_mean_size": 14.2, "mean_absolute_difference_in_changes_between_members_as_percent_of_their_mean_size": 55.2}}}]}